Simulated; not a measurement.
{"formula": "Y2Ni3GaSn4", "space_group": "P-4m2", "property": "plasma frequency and Fermi velocity", "method": {"name": "r²SCAN", "program": "The DFT code and BoltzTraP2 26.3.1", "known_error": "In our tests on 28 metals, its plasma frequencies missed the measured ones by 13% in the median and were mostly too high, most of all in the magnets Fe and FeSn, at 1.7 and 2.6 times the measured."}, "notes": ["BoltzTraP2 interpolated the bands from 654 irreducible k-points. The sums over the Fermi surface are at 300 K, without spin–orbit coupling. The plasma frequency is Drude's, unscreened. All electrons are taken to have one mean free path λ, which isn't calculated. Correlations that make electrons heavier are left out."], "structure": {"cell": {"a": 4.221, "c": 11.06}, "sites": [["Y", "2g", 0, 0.5, 0.257], ["Ni", "1a", 0, 0, 0], ["Ni", "2g", 0, 0.5, 0.6328], ["Ga", "1b", 0.5, 0.5, 0], ["Sn", "1c", 0.5, 0.5, 0.5], ["Sn", "1d", 0, 0, 0.5], ["Sn", "2g", 0, 0.5, 0.8544]], "relaxed_in": "r²SCAN", "starting_structure": "a guess, made by putting other elements into a known structure and scaling its cell"}, "values": {"plasma_frequency_eV": 3.99, "rms_fermi_velocity_1e5_m_per_s": 5.76, "resistivity_times_mean_free_path_1e-16_ohm_m2": 18.7, "lowest_plasma_frequency_eV": 2.77, "highest_plasma_frequency_eV": 4.47, "resistivity_times_mean_free_path_along_best_axis_1e-16_ohm_m2": 15.2, "resistivity_times_mean_free_path_along_worst_axis_1e-16_ohm_m2": 33.8}, "ground_state": {"method": "r²SCAN", "program": "dft", "energy_above_hull_meV_per_atom": 106, "magnetic_order": "none"}, "notes_on_the_results": {"notes": ["The plasma frequency is 4.47 eV in the ab plane and 2.77 along c, with a root mean square of 3.99. On their own k-mesh, these sums have 0.36 states per eV and atom at the Fermi level.", "The resistivity times λ is 15.2 × 10⁻¹⁶ Ω m² in the ab plane and 33.8 along c, with a harmonic mean of 18.7."]}, "run_times": {"this_property": ["r²SCAN single point with band energies (10 atoms, 256 k-points, bands at 50 k-points): 29 s on 4 vCPUs (AMD EPYC).", "r²SCAN single point with band energies, 6 runs (10 atoms, 256 k-points): from 14 s (bands at 105 k-points) to 49 s (bands at 320 k-points) on 16 vCPUs (AMD EPYC), summing to 2.8 min.", "BoltzTraP2, band interpolation and Boltzmann transport, 4 runs (10 atoms, 5 bands): from 4 s (50 irreducible k-points) to 10 s (654 irreducible k-points) on 4 vCPUs (AMD EPYC), summing to 24 s.", "Together these used 49 vCPU-minutes."]}}